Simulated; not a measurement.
{"series": "Reactions of MoH2(O)Cl2 in the gas: exchange at Mo–Cl", "what_changes": "the other molecule", "about": "These values are gathered from the members' own records, and the series may have further members that aren't given here. A pair of members is compared in the methods that have both. The methods disagree on it if two put it in opposite orders, each by more than any stated margin, and it's otherwise too close to tell if one is within that margin. Signs are counted likewise. A percentage is null where the mean size is within the margin. Agreement between methods doesn't show that they're right.", "quantities": [{"quantity": "the reaction's enthalpy at 298 K, in kJ/mol", "methods_and_checks": ["Single points in def2-TZVPD in PySCF, on ωB97X-D3(BJ) structures (or in a few cases ωB97X-V's) that the learned potential OrbMol-v2 proposed, with harmonic thermal terms. Each is one reaction of free molecules in the gas, which was listed by rule, and the pair may react faster in another way. Against measurements on small molecules, ωB97M-V missed three of our five marks. Its reaction enthalpies are off by 7 kJ/mol on average (8%) in 27 cases with no transition metal, which passed, and by 20 (24%) in 14 with one, which missed. Its 16 rates of abstraction are off threefold on average, which passed. Its 12 other rates are off twentyfold, and their changes between like cases by 106%, which missed. The worst are its only two of transition metals: Ti(NMe2)4 with NH3 is ten million times too slow, for no known reason, and Fe(CO)4 with H2, which changes spin, 20,000 times too fast. Its 20 activation energies are off by 7 kJ/mol (42%), which missed. In that order CCSD(T), which lacks that Ti case, is off by 6%, 16%, elevenfold, eightfold and 21%. Four more cases have no calculated rate. Nearly all the rates are of silanes and germanes, and none is of Mo, W, Ru, Rh or Ir, nor of an exchange between centres, a silylation, an addition to an oxo or a transfer of O."], "members": [{"member": "MoH2(O)Cl2 + AlH3 → MoH3(O)Cl + AlH2Cl", "note": "Its own record has doubts.", "ωB97M-V": -80.7, "PW6B95-D3(BJ)": -72.0, "PBE0-D3(BJ)": -72.5, "r²SCAN-D4": -68.8}, {"member": "MoH2(O)Cl2 + BH3 → MoH3(O)Cl + BH2Cl", "note": "Its own record has doubts.", "ωB97M-V": -16.4, "PW6B95-D3(BJ)": -10.3, "PBE0-D3(BJ)": -12.2, "r²SCAN-D4": -4.8}, {"member": "MoH2(O)Cl2 + H2 → MoH3(O)Cl + HCl", "ωB97M-V": 70.1, "PW6B95-D3(BJ)": 81.4, "PBE0-D3(BJ)": 77.1, "r²SCAN-D4": 90.3}, {"member": "MoH2(O)Cl2 + SiH4 → MoH3(O)Cl + SiH3Cl", "note": "Its own record has doubts.", "ωB97M-V": -4.4, "PW6B95-D3(BJ)": 5.3, "PBE0-D3(BJ)": 3.9, "r²SCAN-D4": 11.3}], "agreement": {"margin": 4.0, "all methods": {"on_each_member's_sign": {"agree": 3, "disagree": 1}, "on_each_pair's_order": {"agree": 6, "disagree": 0}}, "PW6B95-D3(BJ) against ωB97M-V": {"on_each_member's_sign": {"agree": 3, "disagree": 1}, "on_each_pair's_order": {"agree": 6, "disagree": 0}, "mean_difference": 8.95, "mean_absolute_difference_as_percent_of_the_mean_size": 20.9, "mean_absolute_difference_in_changes_between_members_as_percent_of_their_mean_size": 3.6}, "PBE0-D3(BJ) against ωB97M-V": {"on_each_member's_sign": {"agree": 3, "disagree": 0, "too_close_to_tell": 1}, "on_each_pair's_order": {"agree": 6, "disagree": 0}, "mean_difference": 6.93, "mean_absolute_difference_as_percent_of_the_mean_size": 16.1, "mean_absolute_difference_in_changes_between_members_as_percent_of_their_mean_size": 2.9}, "r²SCAN-D4 against ωB97M-V": {"on_each_member's_sign": {"agree": 3, "disagree": 1}, "on_each_pair's_order": {"agree": 6, "disagree": 0}, "mean_difference": 14.9, "mean_absolute_difference_as_percent_of_the_mean_size": 34.6, "mean_absolute_difference_in_changes_between_members_as_percent_of_their_mean_size": 6.4}}}]}